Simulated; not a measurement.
{"material": "Pm-3m Sr₃BiN(100) on Pnma BaCO₃(101)", "family": "junctions of semiconductors and insulators", "design": {"substrate": "BaCO3", "film": "Sr3BiN", "fit": 1}, "method": "One abrupt interface between two stoichiometric slabs in vacuum, at 0 K, with the film strained to the substrate. Indices are on the axes of each space group's standard setting. Each crystal was relaxed beforehand in r²SCAN+rVV10 in VASP. The learned potential PET-MAD ranked its faces and endings, and with D3 chose the arrangement, and but for magnetic metals and some other magnets set the film's thinning and inner displacements and each slab's far face, which DFT holds as they are. r²SCAN+rVV10 in our DFT code (PAW, 480 eV, dipole correction) relaxed up to 6 Å on each side of the interface, and the same atoms of each slab alone, for up to three pairs of endings. The values are those of the pair with the highest work of separation less the cost of its two cuts, which is the potential's less what the bare slabs gain in DFT. Band edges are those of the unstrained bulk crystals in HSE06, plus any spin–orbit shift, lined up by the atoms' potentials in each slab's middle, and followed to the interface along any field there. The spin–orbit shifts of Sr₃BiN are HSE06's own, on that build. They're how far the whole zone's edges move, against the mean potential, when the coupling is turned on. The spin–orbit shifts of BaCO₃ are from r²SCAN in VASP.", "check_against_measurements": {"summary": "The valence offsets were compared with published measurements on 103 pairs, whatever face was measured, and the conduction offsets on 40, many of them derived from measured gaps. They were 0.91 and 0.93 eV off (root mean square). Half of the valence offsets were within 0.38 eV, but 19 missed by over 1 eV, and the worst by 3.9 eV. Sorted afterwards, those with a face that is said to be made neutral by a partly filled plane, or with a warning of a field, did no better than predicting no change, and those with a gap of over 6 eV were about 1.2 eV off. The work and the dipole are unchecked. About a fifth of the library was added after this comparison: most of its magnets, ordered alloys and semimetals, every crystal of over 24 atoms, and those with Pr, Nd or a noble gas.", "properties": {"valence offset": {"bar": "missed, with a mean error in a change of 0.92 eV, against a bar of 0.35 and 1.76 for predicting no change", "least_change_taken_as_resolved": "0.95 eV"}, "conduction offset": {"bar": "missed, with a mean error in a change of 0.70 eV, against a bar of 0.35 and 1.42 for predicting no change", "least_change_taken_as_resolved": "0.95 eV"}}}, "warnings": ["Nothing tests how far the two crystals would react in time, or whether this interface could be grown. Other faces, endings or oxygen contents can give very different values."], "caution": "Some of these results are doubtful; see the notes after them.", "substrate": {"formula": "BaCO3", "space_group": "Pnma", "lattice_lengths_A": [6.271, 5.323, 8.919], "face": "(101)", "cells_in_the_ending": 1, "outer_planes_before_relaxing": "O₂, BaC at 0.3 Å, O₃ at 0.9 Å, BaC at 1.2 Å", "on_the_relaxed_bare_face": "each element's outermost atom lies at a depth of 0.0 Å for O, 0.3 Å for C and 0.4 Å for Ba", "hse06_gap_eV": 6.26, "r2scan_rvv10_gap_without_spin_orbit_coupling_eV": 4.91, "spin_orbit_coupling_included": true, "bare_ionisation_energy_eV": 6.38, "bare_electron_affinity_eV": 0.12}, "film": {"formula": "Sr3BiN", "space_group": "Pm-3m", "lattice_lengths_A": [5.209, 5.209, 5.209], "face": "(100)", "cells_in_the_ending": 2, "outer_planes_before_relaxing": "Sr₂N, Sr₂Bi₂ at 2.6 Å", "on_the_relaxed_bare_face": "each element's outermost atom lies at a depth of 0.0 Å for Sr, 0.1 Å for N and 2.4 Å for Bi", "note": "The lattice lengths are the unstrained crystal's, and the bare levels the strained film's.", "hse06_gap_eV": 0.58, "r2scan_rvv10_gap_without_spin_orbit_coupling_eV": 0.55, "spin_orbit_coupling_included": true, "bare_ionisation_energy_eV": 2.29, "bare_electron_affinity_eV": 1.72}, "fit": "2 cells of Sr₃BiN(100) on 1 of BaCO₃(101), with [001] along [010], in 58.0 Å² and 130 atoms; the film is strained by +4.7% and +2.2% in the plane and −1.3% along its normal", "values": {"valence_offset_eV": 4.27, "conduction_offset_eV": -1.42, "work_of_separation_J_per_m2": 0.8, "shortest_distance_across_A": 2.61, "interface_dipole_eV": 0.18, "alignment": "straddling (type I), with the lower conduction edge in Sr₃BiN and the higher valence edge in Sr₃BiN"}, "standard_errors": {}, "definitions": {"valence_offset_eV": "The film's valence edge less the substrate's.", "conduction_offset_eV": "The film's conduction edge less the substrate's.", "work_of_separation_J_per_m2": "The energy to part the interface into two relaxed slabs, with the film still strained.", "shortest_distance_across_A": "The shortest distance between an atom of the substrate and one of the film.", "interface_dipole_eV": "How far joining raises the film's levels against the substrate's, from where a common vacuum level puts them."}, "search": ["the learned potential PET-MAD, with D3's dispersion, relaxed 32 placings, and has a work of separation of 0.90 J/m² for this one", "BaCO₃ ends, before relaxing and in one cell of its face, in O₂, BaC at 0.3 Å, O₃ at 0.9 Å, BaC at 1.2 Å", "Sr₃BiN(100) is made neutral by a partly filled outer plane, and ends, before relaxing and in 2 cells of its face, in Sr₂N, Sr₂Bi₂ at 2.6 Å"], "other_endings": [], "bonding": "shortest distance across 2.61 Å (N–Ba, the film's atom first); contacts within 1.17 times their covalent radii and 0.7 Å of both atoms' shortest: N–Ba 1.7 per nm² at 2.61 Å, Sr–O 6.9 per nm² at 2.65–2.78 Å, Sr–C 3.4 per nm² at 2.86–3.05 Å, Sr–Ba 1.7 per nm² at 4.42 Å", "structure": {"cell_A": [[5.323, 0.0, 0.0], [0.0, 10.903, 0.0], [0.0, 0.0, 60.48]], "symbols": "O O Ba C O O O Ba C O O C Ba O O O C Ba O O O O Ba C O O O Ba C O O C Ba O O O C Ba O O O O Ba C O O O Ba C O O C Ba O O O C Ba O O O O Ba C O O O Ba C O O C Ba O O O C Ba O O Sr Sr N Sr Bi Sr Bi Sr Sr N Sr Sr N Sr Bi Sr Bi Sr Sr N Sr Sr N Sr Bi Sr Bi Sr Sr N Sr Sr N Sr Bi Sr Bi Sr Sr N Sr Sr N Sr Bi Sr Bi Sr Sr N", "substrate_atoms": 80, "positions_from_the_learned_potential_A": [[5.11, 10.7, 7.03], [2.86, 10.71, 7.02], [1.32, 2.09, 7.39], [3.98, 0.34, 7.32], [0.21, 4.52, 7.84], [2.44, 4.51, 7.85], [3.98, 1.5, 7.94], [1.33, 8.83, 8.13], [1.33, 5.09, 8.11], [1.33, 6.25, 8.71], [3.99, 8.29, 8.98], [3.99, 9.29, 9.77], [3.99, 5.66, 9.74], [1.33, 2.11, 10.01], [5.1, 9.82, 10.16], [2.87, 9.82, 10.15], [1.33, 3.22, 10.68], [3.99, 1.45, 10.72], [0.21, 3.75, 11.04], [2.45, 3.74, 11.04], [5.11, 7.01, 12.06], [2.87, 7.01, 12.06], [1.33, 9.32, 12.38], [3.99, 7.54, 12.43], [0.21, 0.95, 12.92], [2.45, 0.95, 12.92], [3.99, 8.63, 13.13], [1.33, 5.1, 13.24], [1.33, 1.48, 13.29], [1.33, 2.51, 14.08], [3.99, 4.62, 14.15], [3.99, 5.65, 14.93], [3.99, 2.04, 14.99], [1.33, 9.41, 15.09], [5.11, 6.18, 15.31], [2.87, 6.18, 15.31], [1.33, 10.49, 15.8], [3.99, 8.71, 15.85], [0.21, 0.12, 16.17], [2.45, 0.12, 16.17], [5.11, 3.4, 17.19], [2.87, 3.4, 17.19], [1.33, 5.72, 17.51], [3.99, 3.93, 17.56], [0.21, 8.25, 18.05], [2.45, 8.25, 18.05], [3.99, 5.02, 18.26], [1.33, 1.49, 18.37], [1.33, 8.78, 18.42], [1.33, 9.81, 19.21], [3.99, 1.01, 19.28], [3.99, 2.04, 20.06], [3.99, 9.33, 20.12], [1.33, 5.8, 20.22], [5.11, 2.57, 20.44], [2.87, 2.57, 20.44], [1.33, 6.89, 20.93], [3.99, 5.11, 20.98], [0.22, 7.41, 21.32], [2.44, 7.4, 21.33], [5.11, 10.69, 22.39], [2.87, 10.7, 22.37], [1.33, 2.12, 22.56], [3.99, 0.32, 22.71], [0.22, 4.64, 23.25], [2.45, 4.63, 23.26], [3.99, 1.44, 23.38], [1.33, 8.73, 23.53], [1.33, 5.12, 23.68], [1.33, 6.07, 24.57], [3.99, 8.28, 24.35], [3.99, 9.19, 25.26], [4.0, 5.65, 25.26], [1.33, 1.9, 25.42], [5.09, 9.63, 25.77], [2.88, 9.66, 25.73], [1.33, 3.04, 26.02], [4.0, 1.36, 25.92], [0.22, 3.61, 26.33], [2.45, 3.6, 26.34], [3.97, 3.3, 53.27], [1.3, 0.48, 53.46], [3.97, 1.07, 53.35], [3.97, 0.4, 51.0], [1.3, 3.72, 51.06], [3.97, 6.62, 50.92], [1.31, 9.05, 50.78], [3.97, 3.58, 48.57], [1.31, 0.95, 48.46], [3.97, 0.92, 48.4], [3.97, 9.1, 48.29], [1.31, 6.33, 48.45], [3.97, 6.39, 48.5], [3.97, 0.91, 45.87], [1.31, 3.64, 45.87], [3.97, 6.36, 45.87], [1.31, 9.09, 45.87], [3.97, 3.64, 43.3], [1.31, 0.91, 43.3], [3.97, 0.91, 43.3], [3.97, 9.09, 43.3], [1.31, 6.36, 43.3], [3.97, 6.36, 43.3], [3.97, 0.91, 40.73], [1.31, 3.64, 40.73], [3.97, 6.36, 40.73], [1.31, 9.09, 40.73], [3.97, 3.64, 38.16], [1.31, 0.91, 38.16], [3.97, 0.91, 38.16], [3.97, 9.09, 38.16], [1.31, 6.36, 38.16], [3.97, 6.36, 38.16], [3.97, 0.91, 35.59], [1.31, 3.64, 35.59], [3.97, 6.36, 35.59], [1.31, 9.09, 35.59], [3.97, 3.67, 33.13], [1.31, 0.87, 33.02], [3.97, 0.94, 32.99], [3.97, 9.02, 32.86], [1.31, 6.41, 32.93], [3.97, 6.36, 33.03], [3.97, 1.1, 30.59], [1.32, 3.58, 30.73], [4.0, 5.92, 30.33], [1.28, 9.21, 30.44], [3.93, 8.72, 28.03], [1.38, 5.5, 27.79], [3.89, 6.4, 27.9]], "relaxed_positions_A": [[5.11, 10.7, 7.03], [2.86, 10.71, 7.02], [1.32, 2.09, 7.39], [3.98, 0.34, 7.32], [0.21, 4.52, 7.84], [2.44, 4.51, 7.85], [3.98, 1.5, 7.94], [1.33, 8.83, 8.13], [1.33, 5.09, 8.11], [1.33, 6.25, 8.71], [3.99, 8.29, 8.98], [3.99, 9.29, 9.77], [3.99, 5.66, 9.74], [1.33, 2.11, 10.01], [5.1, 9.82, 10.16], [2.87, 9.82, 10.15], [1.33, 3.22, 10.68], [3.99, 1.45, 10.72], [0.21, 3.75, 11.04], [2.45, 3.74, 11.04], [5.11, 7.01, 12.06], [2.87, 7.01, 12.06], [1.33, 9.32, 12.38], [3.99, 7.54, 12.43], [0.21, 0.95, 12.92], [2.45, 0.95, 12.92], [3.99, 8.63, 13.13], [1.33, 5.1, 13.24], [1.33, 1.48, 13.29], [1.33, 2.51, 14.08], [3.99, 4.62, 14.15], [3.99, 5.65, 14.93], [3.99, 2.04, 14.99], [1.33, 9.41, 15.09], [5.11, 6.18, 15.31], [2.87, 6.18, 15.31], [1.33, 10.49, 15.8], [3.99, 8.71, 15.85], [0.21, 0.12, 16.17], [2.45, 0.12, 16.17], [5.11, 3.4, 17.19], [2.87, 3.4, 17.19], [1.33, 5.72, 17.51], [3.99, 3.93, 17.56], [0.21, 8.25, 18.05], [2.45, 8.25, 18.05], [3.99, 5.02, 18.26], [1.33, 1.49, 18.37], [1.33, 8.78, 18.42], [1.33, 9.81, 19.21], [3.99, 1.01, 19.28], [3.99, 2.04, 20.06], [3.99, 9.33, 20.12], [1.33, 5.8, 20.22], [5.11, 2.57, 20.44], [2.87, 2.57, 20.44], [1.33, 6.89, 20.93], [3.99, 5.11, 20.98], [0.22, 7.41, 21.3], [2.45, 7.41, 21.3], [5.11, 10.71, 22.33], [2.88, 10.71, 22.32], [1.33, 2.11, 22.63], [3.99, 0.32, 22.71], [0.22, 4.63, 23.16], [2.45, 4.63, 23.17], [3.99, 1.39, 23.44], [1.33, 8.77, 23.57], [1.33, 5.14, 23.56], [1.33, 6.13, 24.4], [3.99, 8.35, 24.29], [3.99, 9.26, 25.21], [3.99, 5.71, 25.24], [1.33, 1.92, 25.41], [5.1, 9.71, 25.7], [2.88, 9.72, 25.68], [1.33, 3.1, 25.94], [4.0, 1.41, 26.07], [0.22, 3.68, 26.22], [2.45, 3.67, 26.22], [3.97, 3.19, 53.12], [1.3, 0.38, 53.31], [3.97, 0.96, 53.2], [3.97, 0.29, 50.85], [1.3, 3.61, 50.91], [3.97, 6.52, 50.78], [1.31, 8.95, 50.64], [3.97, 3.47, 48.42], [1.31, 0.84, 48.31], [3.97, 0.81, 48.26], [3.97, 8.99, 48.14], [1.31, 6.22, 48.3], [3.97, 6.29, 48.36], [3.97, 0.8, 45.72], [1.31, 3.53, 45.72], [3.97, 6.26, 45.72], [1.31, 8.98, 45.72], [3.97, 3.53, 43.15], [1.31, 0.8, 43.15], [3.97, 0.8, 43.15], [3.97, 8.98, 43.15], [1.31, 6.26, 43.15], [3.97, 6.26, 43.15], [3.97, 0.8, 40.58], [1.31, 3.53, 40.58], [3.97, 6.26, 40.58], [1.31, 8.98, 40.58], [3.97, 3.53, 38.01], [1.31, 0.8, 38.01], [3.97, 0.8, 38.01], [3.97, 8.98, 38.01], [1.31, 6.26, 38.01], [3.97, 6.26, 38.01], [3.97, 0.8, 35.44], [1.31, 3.53, 35.44], [3.97, 6.26, 35.44], [1.31, 8.98, 35.44], [3.97, 3.56, 32.99], [1.31, 0.78, 32.9], [3.97, 0.85, 32.84], [3.97, 8.9, 32.75], [1.31, 6.28, 32.82], [3.97, 6.26, 32.84], [3.97, 1.0, 30.47], [1.32, 3.46, 30.51], [3.99, 5.85, 30.25], [1.28, 9.09, 30.3], [3.93, 8.72, 28.01], [1.36, 5.55, 27.76], [3.89, 6.42, 27.75]], "largest_force_eV_per_A": 0.069}, "notes_on_the_results": {"warnings": ["Sr₃BiN's bare levels, and so the dipole, are those of its partly filled plane, and may be far from a real surface's. So may the line-up, where the crystals hardly bond.", "The comparison with measurements had no search of the whole zone, and took every spin–orbit shift from r²SCAN, so it doesn't test how the edges of Sr₃BiN are found here."]}, "run_times": ["structure search with the learned potential PET-MAD and D3 (130 atoms): 352 s on 16 vCPUs (AMD EPYC).", "r²SCAN+rVV10 potentials and edges of a bulk crystal in our DFT code, 2 runs (5 to 20 atoms): 5 to 6 s each on 16 vCPUs (AMD EPYC).", "HSE06 band edges of a bulk crystal in our DFT code, 2 runs (5 to 20 atoms): 6 to 8 s each on 16 vCPUs (AMD EPYC).", "r²SCAN+rVV10 relaxation of a slab in our DFT code (130 atoms): 3,098 s on 16 vCPUs (Intel Xeon).", "r²SCAN+rVV10 single point of a slab in our DFT code, 3 runs (50 to 130 atoms): 43 to 93 s each on 16 vCPUs (AMD EPYC, Intel Xeon).", "r²SCAN+rVV10 relaxation of a slab in our DFT code, 2 runs (50 to 80 atoms): 114 to 204 s each on 16 vCPUs (Intel Xeon).", "HSE06 band edges of BaCO₃, at listed points and over the zone, in our DFT code (20 atoms): 14 s on 16 vCPUs (AMD EPYC).", "HSE06 band edges of Sr₃BiN, at listed points and over the zone, in our DFT code (5 atoms): 8 s on 16 vCPUs (AMD EPYC).", "HSE06 band edges of Sr₃BiN over the zone, without and with spin–orbit coupling, each started from r²SCAN, in our DFT code (5 atoms): 65 s on 16 vCPUs (Intel Xeon)."]}